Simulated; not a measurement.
{"series": "Os in place of Rh at the dislocations of Rh", "what_changes": "the dislocation", "about": "These values are gathered from the members' own records, and the series may have further members that aren't given here. A pair of members is compared in the methods that have both. The methods disagree on it if two put it in opposite orders, each by more than any stated margin, and it's otherwise too close to tell if one is within that margin. Signs are counted likewise. A percentage is null where the mean size is within the margin. Agreement between methods doesn't show that they're right.", "quantities": [{"quantity": "the binding energy at the best place found, in eV (positive for attraction)", "methods_and_checks": ["Plane-wave PAW DFT, on periodic arrays of dislocations 1 to 4 nm apart. PBEsol relaxed the structures, or RPBE those of Fe, Co and Ni, and the other methods are single points. This kind of calculation narrowly missed its check against measurements. r²SCAN gave 9 of 13 bindings within a factor of 1.5 (median error 18%), while H in Al, N in Fe, O in Ta and Ag in Al were 36 to 70% too weak. Differences between like cases had 13 of 16 signs right, but a median error of 53%, where 50% was allowed. That covers only the hosts Al, Fe, Ni, Cu, Ag, Ta and W."], "members": [{"member": "1/2⟨110⟩ edge dislocation", "PBEsol": 0.03, "r²SCAN": 0.02, "RPBE": 0.0}, {"member": "1/2⟨110⟩ 60° dislocation", "note": "Its record lists doubts.", "PBEsol": 0.02, "r²SCAN": 0.01, "RPBE": -0.01}], "agreement": {"margin": 0.03, "all methods": {"on_each_member's_sign": {"agree": 0, "disagree": 0, "too_close_to_tell": 2}, "on_each_pair's_order": {"agree": 0, "disagree": 0, "too_close_to_tell": 1}}, "r²SCAN against PBEsol": {"on_each_member's_sign": {"agree": 0, "disagree": 0, "too_close_to_tell": 2}, "on_each_pair's_order": {"agree": 0, "disagree": 0, "too_close_to_tell": 1}, "mean_difference": -0.01, "mean_absolute_difference_as_percent_of_the_mean_size": null, "mean_absolute_difference_in_changes_between_members_as_percent_of_their_mean_size": null}, "RPBE against PBEsol": {"on_each_member's_sign": {"agree": 0, "disagree": 0, "too_close_to_tell": 2}, "on_each_pair's_order": {"agree": 0, "disagree": 0, "too_close_to_tell": 1}, "mean_difference": -0.03, "mean_absolute_difference_as_percent_of_the_mean_size": null, "mean_absolute_difference_in_changes_between_members_as_percent_of_their_mean_size": null}}}]}